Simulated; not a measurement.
{"formula": "K3PdIn3O8", "space_group": "R-3m", "property": "orbital make-up of the electronic states", "method": {"name": "r²SCAN, with Löwdin's projections of the states", "program": "our DFT code", "known_error": "In our tests on 61 crystals, our DFT code and VASP agreed within 0.05 eV on a centre and 1 point on a share nine times in ten, but another choice of orbitals often changes a share by 10 to 60% of itself, and typically moves a centre by 0.1 eV, or by 0.3 for an early metal's d and 0.7 for a metal's p."}, "notes": ["Our DFT code projects the states on free atoms' orbitals, made orthogonal by Löwdin's method, and our own script averages over energy, so counts and shares are approximate.", "A shell's centre is the mean energy of the middle 80% of its filled states, over all its element's atoms, and its marks are the means around their 10% and 90% points. Its count includes its share of the bonds, so a formally empty shell has one too.", "What a shell has below the lowest energy that is counted, as in the 2s bands of N, O and F, is left out, so its count can be short.", "Energies are from the valence-band top, and states are counted down to −12 eV, or −17 for K 3p and In 5s. A shell may have gaps between its marks, so its centre is a mean and needn't be a level. Weight in a distant band can pull a mark far out, and the centre too.", "The shares of the highest filled and the lowest empty state are means over any states that are degenerate with them. Those within 0.3 eV can differ, since a flatter band nearby can outweigh that state.", "The rest of the states lies in shells that aren't named, such as most elements' outer s, or in no orbital, as between the atoms. Most metals' empty p shells aren't projected on, so their neighbours' counts and shares take in part of that weight.", "These states are calculated without spin–orbit coupling, which would split In 5p.", "The remaining notes are on the crystal's structure and ground state.", "The gap of an oxide of Zn, Cd, In or tetravalent Sn in r²SCAN is often half the real one."], "values": {"filled_shells": {"K 3p": {"electrons_per_atom": 5.9, "centre_eV": -12.33, "lower_mark_eV": -12.9, "upper_mark_eV": -12.0}, "Pd 4d": {"electrons_per_atom": 7.9, "centre_eV": -3.24, "lower_mark_eV": -5.1, "upper_mark_eV": -0.4}, "In 5s": {"electrons_per_atom": 0.6, "centre_eV": -4.45, "lower_mark_eV": -5.4, "upper_mark_eV": -2.4}, "In 5p": {"electrons_per_atom": 0.7, "centre_eV": -2.89, "lower_mark_eV": -4.7, "upper_mark_eV": -1.1}, "O 2p": {"electrons_per_atom": 5.0, "centre_eV": -2.06, "lower_mark_eV": -4.6, "upper_mark_eV": -0.5}}, "shares_within_0.3_eV_of_the_valence_band_top_percent": {"O 2p": 73, "Pd 4d": 21, "In 5s": 1, "In 5p": 1, "the rest": 4}, "shares_within_0.3_eV_of_the_conduction_band_bottom_percent": {"O 2p": 42, "Pd 4d": 40, "In 5p": 8, "the rest": 10}, "shares_of_the_highest_filled_state_percent": {"O 2p": 78, "Pd 4d": 18, "In 5s": 1, "the rest": 4}, "shares_of_the_lowest_empty_state_percent": {"Pd 4d": 40, "O 2p": 38, "In 5p": 10, "the rest": 13}}, "structure": {"cell": {"a": 6.479, "c": 18.48}, "sites": [["K", "9d", 0.5, 0, 0.5], ["Pd", "3a", 0, 0, 0], ["In", "9e", 0.5, 0, 0], ["O", "6c", 0, 0, 0.2725], ["O", "18h", 0.1555, 0.8445, 0.0579]], "relaxed_in": "r²SCAN", "starting_structure": "a guess, made by putting other elements into another crystal's structure, and relaxing or resizing it with learned potentials"}, "ground_state": {"method": "r²SCAN", "program": "our DFT code", "energy_above_hull_meV_per_atom": 0, "magnetic_order": "none"}, "notes_on_the_results": {"notes": ["The highest energy at which K 3p holds most of the states is −11.97 eV, with no empty range between that and the next filled states."]}, "run_times": {"this_property": ["Our DFT code, r²SCAN single point with density of states (15 atoms, 5×5×5 k-mesh, 11×11×11 k-mesh for the density of states): 22 s on 16 vCPUs (Intel Xeon)."]}}